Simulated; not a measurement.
{"material": "Fd-3m Ge(111) on C2/c LaNbO₄(22-1)", "family": "junctions of semiconductors and insulators", "design": {"substrate": "LaNbO4", "film": "Ge", "fit": 1}, "method": "One abrupt interface between two stoichiometric slabs in vacuum, at 0 K, with the film strained to the substrate. Indices are on the axes of each space group's standard setting. Each crystal was relaxed beforehand in r²SCAN+rVV10 in VASP. The learned potential PET-MAD ranked its faces and endings, and with D3 chose the arrangement, and but for magnetic metals and some other magnets set the film's thinning and inner displacements and each slab's far face, which DFT holds as they are. r²SCAN+rVV10 in our DFT code (PAW, 480 eV, dipole correction) relaxed up to 6 Å on each side of the interface, and the same atoms of each slab alone, for up to three pairs of endings. The values are those of the pair with the highest work of separation less the cost of its two cuts, which is the potential's less what the bare slabs gain in DFT. Band edges are those of the unstrained bulk crystals in HSE06, plus any spin–orbit shift from r²SCAN in VASP, lined up by the atoms' potentials in each slab's middle, and followed to the interface along any field there.", "check_against_measurements": {"summary": "The valence offsets were compared with published measurements on 103 pairs, whatever face was measured, and the conduction offsets on 40, many of them derived from measured gaps. They were 0.91 and 0.93 eV off (root mean square). Half of the valence offsets were within 0.38 eV, but 19 missed by over 1 eV, and the worst by 3.9 eV. Sorted afterwards, those with a face that is said to be made neutral by a partly filled plane, or with a warning of a field, did no better than predicting no change, and those with a gap of over 6 eV were about 1.2 eV off. The work and the dipole are unchecked. About a fifth of the library was added after this comparison: most of its magnets, ordered alloys and semimetals, every crystal of over 24 atoms, and those with Pr, Nd or a noble gas.", "properties": {"valence offset": {"bar": "missed, with a mean error in a change of 0.92 eV, against a bar of 0.35 and 1.76 for predicting no change", "least_change_taken_as_resolved": "0.95 eV"}, "conduction offset": {"bar": "missed, with a mean error in a change of 0.70 eV, against a bar of 0.35 and 1.42 for predicting no change", "least_change_taken_as_resolved": "0.95 eV"}}}, "known_limit": "Our DFT code often warns that a k-mesh, which is shifted off Γ, lacks the crystal's symmetry. For 107 bulk crystals with that warning, the HSE06 gaps were within 0.1 eV of VASP's. Its effect on the slabs is untested.", "warnings": ["Nothing tests how far the two crystals would react in time, or whether this interface could be grown. Other faces, endings or oxygen contents can give very different values."], "caution": "Some of these results are doubtful; see the notes after them.", "substrate": {"formula": "LaNbO4", "space_group": "C2/c", "lattice_lengths_A": [7.321, 11.467, 5.193], "face": "(22-1)", "cells_in_the_ending": 1, "outer_planes_before_relaxing": "O, O₃ at 1.1 Å, La₂Nb₂ at 1.7 Å, O₃ at 2.3 Å (the cut goes through a plane of O₂, and leaves it partly filled, with O)", "on_the_relaxed_bare_face": "each element's outermost atom lies at a depth of 0.0 Å for O, 1.6 Å for Nb and 1.7 Å for La", "hse06_gap_eV": 5.26, "r2scan_rvv10_gap_without_spin_orbit_coupling_eV": 4.21, "spin_orbit_coupling_included": true, "bare_ionisation_energy_eV": 7.67, "bare_electron_affinity_eV": 2.41}, "film": {"formula": "Ge", "space_group": "Fd-3m", "lattice_lengths_A": [5.658, 5.658, 5.658], "face": "(111)", "cells_in_the_ending": 1, "outer_planes_before_relaxing": "Ge, Ge at 0.8 Å", "note": "The lattice lengths are the unstrained crystal's, and the bare levels the strained film's.", "hse06_gap_eV": 0.67, "r2scan_rvv10_gap_without_spin_orbit_coupling_eV": 0.44, "spin_orbit_coupling_included": true, "bare_ionisation_energy_eV": 4.82, "bare_electron_affinity_eV": 4.15}, "fit": "4 cells of Ge(111) on 1 of LaNbO₄(22-1), with [1-21] along [1-10], in 53.6 Å² and 132 atoms; the film is strained by +0.1% and −3.5% in the plane and +1.0% along its normal", "values": {"valence_offset_eV": 3.67, "conduction_offset_eV": -0.92, "work_of_separation_J_per_m2": 1.08, "shortest_distance_across_A": 1.85, "interface_dipole_eV": 0.81, "alignment": "straddling (type I), with the lower conduction edge in Ge and the higher valence edge in Ge"}, "standard_errors": {}, "definitions": {"valence_offset_eV": "The film's valence edge less the substrate's.", "conduction_offset_eV": "The film's conduction edge less the substrate's.", "work_of_separation_J_per_m2": "The energy to part the interface into two relaxed slabs, with the film still strained.", "shortest_distance_across_A": "The shortest distance between an atom of the substrate and one of the film.", "interface_dipole_eV": "How far joining raises the film's levels against the substrate's, from where a common vacuum level puts them."}, "search": ["the learned potential PET-MAD, with D3's dispersion, relaxed 32 placings, and has a work of separation of 1.09 J/m² for this one", "LaNbO₄ ends, before relaxing and in one cell of its face, in O, O₃ at 1.1 Å, La₂Nb₂ at 1.7 Å, O₃ at 2.3 Å (the cut goes through a plane of O₂, and leaves it partly filled, with O)", "Ge ends, before relaxing and in one cell of its face, in Ge, Ge at 0.8 Å", "the far face of Ge, away from the interface, is capped with hydrogen, which the count of atoms includes"], "other_endings": [], "bonding": "shortest distance across 1.85 Å (Ge–O, the film's atom first); contacts within 1.17 times their covalent radii and 0.7 Å of both atoms' shortest: Ge–O 1.9 per nm² at 1.85 Å, Ge–La 3.7 per nm² at 3.19–3.21 Å", "structure": {"cell_A": [[6.802, 0.0, 0.0], [-0.288, 7.874, 0.0], [0.0, 0.0, 56.0]], "symbols": "O O O O Nb La La Nb O O O O O O O O Nb La La Nb O O O O O O O O Nb La La Nb O O O O O O O O Nb La La Nb O O O O O O O O Nb La La Nb O O O O O O O O Nb La La Nb O O O O Ge Ge Ge Ge Ge Ge Ge Ge Ge Ge Ge Ge Ge Ge H Ge Ge Ge Ge Ge Ge Ge Ge Ge Ge Ge Ge Ge Ge H Ge Ge Ge Ge Ge Ge Ge Ge Ge Ge Ge Ge Ge Ge H Ge Ge Ge Ge Ge Ge Ge Ge Ge Ge Ge Ge Ge Ge H", "substrate_atoms": 72, "positions_from_the_learned_potential_A": [[1.87, 7.77, 6.72], [0.3, 2.49, 7.63], [4.85, 0.4, 7.8], [4.54, 3.75, 7.95], [5.47, 2.11, 8.33], [2.17, 3.86, 8.41], [5.45, 6.08, 8.45], [2.24, 7.87, 8.41], [3.09, 6.15, 8.81], [2.92, 1.81, 9.09], [0.5, 7.46, 9.11], [0.18, 4.46, 9.71], [5.69, 1.82, 10.15], [5.03, 6.43, 10.69], [2.73, 4.32, 10.74], [2.5, 7.76, 11.07], [3.3, 6.07, 11.32], [0.31, 0.21, 11.41], [3.7, 2.14, 11.51], [0.37, 4.14, 11.54], [1.19, 2.46, 11.92], [0.95, 5.86, 12.12], [5.45, 3.86, 12.14], [5.13, 0.62, 12.84], [3.54, 5.84, 13.14], [3.21, 2.64, 13.83], [0.92, 0.58, 13.84], [0.65, 4.03, 14.07], [1.48, 2.33, 14.39], [4.97, 4.3, 14.5], [1.59, 6.27, 14.56], [5.37, 0.37, 14.66], [5.9, 6.55, 14.99], [5.92, 2.12, 15.21], [3.63, 0.06, 15.23], [3.02, 4.73, 15.92], [1.71, 2.08, 16.22], [1.1, 6.76, 16.91], [5.61, 4.69, 16.92], [5.63, 0.27, 17.15], [6.17, 6.44, 17.47], [3.14, 0.54, 17.58], [6.56, 2.51, 17.64], [3.25, 4.49, 17.74], [4.07, 2.79, 18.07], [3.81, 6.24, 18.29], [1.52, 4.17, 18.31], [1.19, 0.97, 19.0], [6.4, 6.2, 19.3], [6.07, 2.96, 19.99], [3.79, 0.93, 19.99], [3.54, 4.37, 20.2], [4.34, 2.67, 20.58], [1.02, 4.66, 20.63], [4.44, 6.62, 20.74], [1.43, 0.75, 20.82], [1.95, 6.93, 21.14], [2.01, 2.5, 21.33], [6.51, 0.39, 21.41], [5.86, 5.06, 21.98], [4.53, 2.36, 22.4], [3.91, 7.25, 23.09], [1.86, 5.06, 22.99], [1.71, 0.69, 23.29], [2.17, 6.83, 23.66], [6.1, 0.82, 23.73], [2.6, 2.99, 23.76], [6.06, 4.77, 23.82], [0.17, 3.11, 23.98], [-0.02, 6.51, 24.18], [4.37, 4.48, 24.36], [2.51, 6.77, 25.47], [3.94, 0.93, 47.74], [2.74, 2.87, 46.93], [2.74, 2.88, 44.49], [5.01, 2.86, 43.64], [5.02, 2.85, 41.19], [3.96, 0.86, 40.34], [3.96, 0.88, 37.89], [2.75, 2.82, 37.04], [2.75, 2.85, 34.59], [5.02, 2.82, 33.74], [5.02, 2.83, 31.3], [3.97, 0.82, 30.44], [4.01, 0.88, 27.99], [2.72, 2.69, 27.02], [3.93, 0.94, 49.28], [3.8, 4.87, 47.74], [2.59, 6.81, 46.93], [2.6, 6.82, 44.49], [4.87, 6.79, 43.64], [4.87, 6.78, 41.19], [3.81, 4.79, 40.34], [3.81, 4.82, 37.89], [2.61, 6.76, 37.04], [2.61, 6.78, 34.59], [4.87, 6.76, 33.74], [4.88, 6.74, 31.3], [3.82, 4.76, 30.37], [3.89, 4.64, 27.9], [2.61, 6.68, 27.31], [3.79, 4.87, 49.28], [0.32, 6.84, 47.74], [6.21, 0.9, 46.93], [6.21, 0.91, 44.49], [1.68, 0.89, 43.64], [1.69, 0.88, 41.19], [0.34, 6.76, 40.34], [0.34, 6.78, 37.89], [6.22, 0.86, 37.04], [6.22, 0.88, 34.59], [1.69, 0.86, 33.74], [1.69, 0.85, 31.3], [0.35, 6.73, 30.43], [0.24, 6.72, 27.99], [6.24, 0.82, 27.02], [0.32, 6.84, 49.28], [0.47, 2.9, 47.74], [6.07, 4.84, 46.93], [6.07, 4.85, 44.49], [1.54, 4.82, 43.64], [1.54, 4.82, 41.19], [0.48, 2.82, 40.34], [0.48, 2.85, 37.89], [6.08, 4.79, 37.04], [6.08, 4.82, 34.59], [1.55, 4.79, 33.74], [1.56, 4.78, 31.29], [0.49, 2.79, 30.44], [0.49, 2.78, 28.0], [6.17, 4.7, 26.98], [0.46, 2.9, 49.28]], "relaxed_positions_A": [[1.87, 7.77, 6.72], [0.3, 2.49, 7.63], [4.85, 0.4, 7.8], [4.54, 3.75, 7.95], [5.47, 2.11, 8.33], [2.17, 3.86, 8.41], [5.45, 6.08, 8.45], [2.24, 7.87, 8.41], [3.09, 6.15, 8.81], [2.92, 1.81, 9.09], [0.5, 7.46, 9.11], [0.18, 4.46, 9.71], [5.69, 1.82, 10.15], [5.03, 6.43, 10.69], [2.73, 4.32, 10.74], [2.5, 7.76, 11.07], [3.3, 6.07, 11.32], [0.31, 0.21, 11.41], [3.7, 2.14, 11.51], [0.37, 4.14, 11.54], [1.19, 2.46, 11.92], [0.95, 5.86, 12.12], [5.45, 3.86, 12.14], [5.13, 0.62, 12.84], [3.54, 5.84, 13.14], [3.21, 2.64, 13.83], [0.92, 0.58, 13.84], [0.65, 4.03, 14.07], [1.48, 2.33, 14.39], [4.97, 4.3, 14.5], [1.59, 6.27, 14.56], [5.37, 0.37, 14.66], [5.9, 6.55, 14.99], [5.92, 2.12, 15.21], [3.63, 0.06, 15.23], [3.02, 4.73, 15.92], [1.71, 2.08, 16.22], [1.1, 6.76, 16.91], [5.61, 4.69, 16.92], [5.63, 0.27, 17.15], [6.17, 6.44, 17.47], [3.14, 0.54, 17.58], [6.56, 2.51, 17.64], [3.25, 4.49, 17.74], [4.07, 2.79, 18.07], [3.81, 6.24, 18.29], [1.52, 4.17, 18.31], [1.19, 0.97, 19.0], [6.4, 6.2, 19.3], [6.09, 2.95, 20.01], [3.79, 0.95, 20.03], [3.54, 4.37, 20.23], [4.36, 2.68, 20.61], [1.05, 4.66, 20.64], [4.44, 6.63, 20.74], [1.45, 0.75, 20.81], [1.97, 6.93, 21.16], [2.01, 2.48, 21.38], [6.53, 0.39, 21.43], [5.84, 5.02, 21.97], [4.58, 2.39, 22.44], [3.95, 7.21, 23.14], [1.86, 5.04, 23.01], [1.72, 0.66, 23.37], [2.21, 6.8, 23.7], [6.14, 0.8, 23.76], [2.63, 2.98, 23.8], [6.08, 4.75, 23.8], [0.2, 3.12, 24.11], [-0.02, 6.43, 24.31], [4.45, 4.45, 24.54], [2.49, 6.7, 25.52], [3.7, 0.86, 47.77], [2.49, 2.8, 46.97], [2.5, 2.81, 44.52], [4.77, 2.79, 43.67], [4.77, 2.78, 41.22], [3.71, 0.79, 40.38], [3.71, 0.81, 37.93], [2.51, 2.76, 37.08], [2.51, 2.78, 34.63], [4.78, 2.76, 33.78], [4.75, 2.74, 31.34], [3.7, 0.74, 30.5], [3.76, 0.82, 28.08], [2.51, 2.59, 26.97], [3.69, 0.87, 49.31], [3.55, 4.8, 47.77], [2.35, 6.74, 46.97], [2.35, 6.75, 44.52], [4.62, 6.72, 43.67], [4.63, 6.72, 41.22], [3.57, 4.72, 40.38], [3.57, 4.75, 37.93], [2.36, 6.69, 37.08], [2.36, 6.72, 34.63], [4.63, 6.69, 33.78], [4.61, 6.67, 31.33], [3.55, 4.67, 30.5], [3.5, 4.54, 28.03], [2.42, 6.64, 27.36], [3.55, 4.8, 49.31], [0.08, 6.77, 47.77], [5.97, 0.84, 46.97], [5.97, 0.84, 44.52], [1.44, 0.82, 43.67], [1.44, 0.81, 41.22], [0.1, 6.69, 40.38], [0.1, 6.72, 37.93], [5.98, 0.79, 37.08], [5.98, 0.81, 34.63], [1.45, 0.79, 33.78], [1.43, 0.78, 31.32], [0.07, 6.65, 30.46], [0.05, 6.76, 27.96], [5.9, 0.75, 26.96], [0.07, 6.77, 49.31], [0.22, 2.83, 47.77], [5.82, 4.77, 46.97], [5.83, 4.78, 44.52], [1.29, 4.76, 43.67], [1.3, 4.75, 41.22], [0.24, 2.76, 40.38], [0.24, 2.78, 37.93], [5.84, 4.72, 37.08], [5.84, 4.75, 34.63], [1.3, 4.72, 33.78], [1.27, 4.72, 31.33], [0.21, 2.73, 30.48], [0.31, 2.58, 28.0], [5.86, 4.61, 27.63], [0.22, 2.84, 49.31]], "largest_force_eV_per_A": 0.046}, "notes_on_the_results": {"warnings": ["LaNbO₄'s bare levels, and so the dipole, are those of its partly filled plane, and may be far from a real surface's. So may the line-up, where the crystals hardly bond.", "Alone, the slab of Ge has states deep in its gap, as a face that isn't fully reconstructed does. Its bare levels, the dipole and the work may therefore be far from a real surface's, and so may the line-up where the crystals hardly bond.", "The joined cell has next to no gap in r²SCAN, so the offsets depend on how the states there are filled."]}, "run_times": ["structure search with the learned potential PET-MAD and D3 (132 atoms): 198 s on 16 vCPUs (AMD EPYC).", "r²SCAN+rVV10 potentials and edges of a bulk crystal in our DFT code, 2 runs (2 to 12 atoms): 3 to 7 s each on 16 vCPUs (AMD EPYC).", "HSE06 band edges of a bulk crystal in our DFT code, 2 runs (2 to 12 atoms): 4 to 18 s each on 16 vCPUs (AMD EPYC, Intel Xeon).", "r²SCAN+rVV10 relaxation of a slab in our DFT code, 3 runs (60 to 132 atoms): 56 to 1,153 s each on 16 vCPUs (Intel Xeon).", "r²SCAN+rVV10 single point of a slab in our DFT code, 3 runs (60 to 132 atoms): 92 to 426 s each on 16 vCPUs (Intel Xeon)."]}